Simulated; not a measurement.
{"series": "On MgCl₂(10-14), one Mg atom takes one py after another", "what_changes": "their number", "about": "These values are gathered from the members' own records, and the series may have further members that aren't given here. A pair of members is compared in the methods that have both. The methods disagree on it if two put it in opposite orders, each by more than any stated margin, and it's otherwise too close to tell if one is within that margin. Signs are counted likewise. A percentage is null where the mean size is within the margin. Agreement between methods doesn't show that they're right.", "quantities": [{"quantity": "the energy to take up the last ligand, in eV", "methods_and_checks": ["A model of a step in thermal atomic layer etching. Materials and reagents are varied systematically, so this pair needn't be a known or workable etch. Each value is the energy of its equation's right side less the left, so a large positive one is a very unfavourable step. What isn't in square brackets is a gas. Each gas is the one written molecule, though some would condense or form dimers, as those of Al and Ga do strongly. Plane-wave PAW DFT, with no zero-point terms. Learned potentials proposed the structures, r²SCAN+rVV10 converged them, and any other method is a single point on those. RPBE has no dispersion term, so can put a state that dispersion binds, as it does a large adsorbed molecule, far too high. This sort of step hasn't been checked against measurements on surfaces. With two or more ligands on the atom, one search alone can miss a far lower form. "], "members": [{"member": "1", "note": "[surface] + pyridine → [Mg with 1 py]. py is pyridine.", "r²SCAN+rVV10": -1.27, "HSE06-D3(BJ)": -1.27, "rev-vdW-DF2": -1.17, "RPBE": -0.65, "ωB97M-V": -1.3}, {"member": "2", "note": "[Mg with 1 py] + pyridine → [Mg with 2 py]. With 2 py, 1 of the surface's own Cl has gone to a new site, and that state's energy includes this, on which the methods can differ much. py is pyridine. By a learned potential, the surface with 2 py on its Mg atom is metastable by about 0.8 eV.", "r²SCAN+rVV10": -0.36, "HSE06-D3(BJ)": -0.4, "rev-vdW-DF2": -0.29, "ωB97M-V": -0.43}]}, {"quantity": "the energy for the atom to leave with its ligands, in eV", "methods_and_checks": ["A model of a step in thermal atomic layer etching. Materials and reagents are varied systematically, so this pair needn't be a known or workable etch. Each value is the energy of its equation's right side less the left, so a large positive one is a very unfavourable step. What isn't in square brackets is a gas. Each gas is the one written molecule, though some would condense or form dimers, as those of Al and Ga do strongly. Plane-wave PAW DFT, with no zero-point terms. Learned potentials proposed the structures, r²SCAN+rVV10 converged them, and any other method is a single point on those. RPBE has no dispersion term, so can put a state that dispersion binds, as it does a large adsorbed molecule, far too high. This sort of step hasn't been checked against measurements on surfaces. With two or more ligands on the atom, one search alone can miss a far lower form. "], "members": [{"member": "1", "note": "[Mg with 1 py] → [vacancy] + MgCl₂(py).", "r²SCAN+rVV10": 3.12, "HSE06-D3(BJ)": 3.24, "rev-vdW-DF2": 2.83, "RPBE": 1.48, "ωB97M-V": 3.2}, {"member": "2", "note": "[Mg with 2 py] → [vacancy] + MgCl₂(py)₂. With 2 py, 1 of the surface's own Cl has gone to a new site, and that state's energy includes this, on which the methods can differ much. By a learned potential, the surface with 2 py on its Mg atom is metastable by about 0.8 eV.", "r²SCAN+rVV10": 2.28, "HSE06-D3(BJ)": 2.45, "rev-vdW-DF2": 2.01, "RPBE": 0.04, "ωB97M-V": 2.43}], "agreement": {"margin": 0.03, "all methods but RPBE": {"on_each_member's_sign": {"agree": 2, "disagree": 0}, "on_each_pair's_order": {"agree": 1, "disagree": 0}}, "all methods": {"on_each_member's_sign": {"agree": 2, "disagree": 0}, "on_each_pair's_order": {"agree": 1, "disagree": 0}}, "HSE06-D3(BJ) against r²SCAN+rVV10": {"on_each_member's_sign": {"agree": 2, "disagree": 0}, "on_each_pair's_order": {"agree": 1, "disagree": 0}, "mean_difference": 0.145, "mean_absolute_difference_as_percent_of_the_mean_size": 5.4, "mean_absolute_difference_in_changes_between_members_as_percent_of_their_mean_size": 6.0}, "rev-vdW-DF2 against r²SCAN+rVV10": {"on_each_member's_sign": {"agree": 2, "disagree": 0}, "on_each_pair's_order": {"agree": 1, "disagree": 0}, "mean_difference": -0.28, "mean_absolute_difference_as_percent_of_the_mean_size": 10.4, "mean_absolute_difference_in_changes_between_members_as_percent_of_their_mean_size": 2.4}, "ωB97M-V against r²SCAN+rVV10": {"on_each_member's_sign": {"agree": 2, "disagree": 0}, "on_each_pair's_order": {"agree": 1, "disagree": 0}, "mean_difference": 0.115, "mean_absolute_difference_as_percent_of_the_mean_size": 4.3, "mean_absolute_difference_in_changes_between_members_as_percent_of_their_mean_size": 8.3}, "RPBE against r²SCAN+rVV10": {"on_each_member's_sign": {"agree": 2, "disagree": 0}, "on_each_pair's_order": {"agree": 1, "disagree": 0}, "mean_difference": -1.94, "mean_absolute_difference_as_percent_of_the_mean_size": 71.9, "mean_absolute_difference_in_changes_between_members_as_percent_of_their_mean_size": 71.4}}}, {"quantity": "the energy of the whole removal from this site, in eV", "methods_and_checks": ["A model of a step in thermal atomic layer etching. Materials and reagents are varied systematically, so this pair needn't be a known or workable etch. Each value is the energy of its equation's right side less the left, so a large positive one is a very unfavourable step. What isn't in square brackets is a gas. Each gas is the one written molecule, though some would condense or form dimers, as those of Al and Ga do strongly. Plane-wave PAW DFT, with no zero-point terms. Learned potentials proposed the structures, r²SCAN+rVV10 converged them, and any other method is a single point on those. RPBE has no dispersion term, so can put a state that dispersion binds, as it does a large adsorbed molecule, far too high. This sort of step hasn't been checked against measurements on surfaces. With two or more ligands on the atom, one search alone can miss a far lower form. "], "members": [{"member": "1", "note": "[surface] + pyridine → [vacancy] + MgCl₂(py).", "r²SCAN+rVV10": 1.85, "HSE06-D3(BJ)": 1.97, "rev-vdW-DF2": 1.66, "RPBE": 0.82, "ωB97M-V": 1.9}, {"member": "2", "note": "[surface] + 2 pyridine → [vacancy] + MgCl₂(py)₂.", "r²SCAN+rVV10": 0.65, "HSE06-D3(BJ)": 0.77, "rev-vdW-DF2": 0.55, "RPBE": 0.05, "ωB97M-V": 0.71}], "agreement": {"margin": 0.03, "all methods but RPBE": {"on_each_member's_sign": {"agree": 2, "disagree": 0}, "on_each_pair's_order": {"agree": 1, "disagree": 0}}, "all methods": {"on_each_member's_sign": {"agree": 2, "disagree": 0}, "on_each_pair's_order": {"agree": 1, "disagree": 0}}, "HSE06-D3(BJ) against r²SCAN+rVV10": {"on_each_member's_sign": {"agree": 2, "disagree": 0}, "on_each_pair's_order": {"agree": 1, "disagree": 0}, "mean_difference": 0.12, "mean_absolute_difference_as_percent_of_the_mean_size": 9.6, "mean_absolute_difference_in_changes_between_members_as_percent_of_their_mean_size": 0.0}, "rev-vdW-DF2 against r²SCAN+rVV10": {"on_each_member's_sign": {"agree": 2, "disagree": 0}, "on_each_pair's_order": {"agree": 1, "disagree": 0}, "mean_difference": -0.145, "mean_absolute_difference_as_percent_of_the_mean_size": 11.6, "mean_absolute_difference_in_changes_between_members_as_percent_of_their_mean_size": 7.5}, "ωB97M-V against r²SCAN+rVV10": {"on_each_member's_sign": {"agree": 2, "disagree": 0}, "on_each_pair's_order": {"agree": 1, "disagree": 0}, "mean_difference": 0.055, "mean_absolute_difference_as_percent_of_the_mean_size": 4.4, "mean_absolute_difference_in_changes_between_members_as_percent_of_their_mean_size": 0.8}, "RPBE against r²SCAN+rVV10": {"on_each_member's_sign": {"agree": 2, "disagree": 0}, "on_each_pair's_order": {"agree": 1, "disagree": 0}, "mean_difference": -0.815, "mean_absolute_difference_as_percent_of_the_mean_size": 65.2, "mean_absolute_difference_in_changes_between_members_as_percent_of_their_mean_size": 35.8}}}, {"quantity": "the energy of the whole removal from the bulk crystal, in eV", "methods_and_checks": ["A model of a step in thermal atomic layer etching. Materials and reagents are varied systematically, so this pair needn't be a known or workable etch. Each value is the energy of its equation's right side less the left, so a large positive one is a very unfavourable step. What isn't in square brackets is a gas. Each gas is the one written molecule, though some would condense or form dimers, as those of Al and Ga do strongly. Plane-wave PAW DFT, with no zero-point terms. Learned potentials proposed the structures, r²SCAN+rVV10 converged them, and any other method is a single point on those. RPBE has no dispersion term, so can put a state that dispersion binds, as it does a large adsorbed molecule, far too high. This sort of step hasn't been checked against measurements on surfaces. With two or more ligands on the atom, one search alone can miss a far lower form. "], "members": [{"member": "1", "note": "[Mg's share of the crystal] + pyridine → MgCl₂(py).", "r²SCAN+rVV10": 1.18, "HSE06-D3(BJ)": 1.27, "rev-vdW-DF2": 1.01, "RPBE": 0.37, "ωB97M-V": 1.21}, {"member": "2", "note": "[Mg's share of the crystal] + 2 pyridine → MgCl₂(py)₂.", "r²SCAN+rVV10": -0.03, "HSE06-D3(BJ)": 0.08, "rev-vdW-DF2": -0.1, "RPBE": -0.41, "ωB97M-V": 0.02}], "agreement": {"margin": 0.03, "all methods but RPBE": {"on_each_member's_sign": {"agree": 1, "disagree": 1}, "on_each_pair's_order": {"agree": 1, "disagree": 0}}, "all methods": {"on_each_member's_sign": {"agree": 1, "disagree": 1}, "on_each_pair's_order": {"agree": 1, "disagree": 0}}, "HSE06-D3(BJ) against r²SCAN+rVV10": {"on_each_member's_sign": {"agree": 1, "disagree": 0, "too_close_to_tell": 1}, "on_each_pair's_order": {"agree": 1, "disagree": 0}, "mean_difference": 0.1, "mean_absolute_difference_as_percent_of_the_mean_size": 16.5, "mean_absolute_difference_in_changes_between_members_as_percent_of_their_mean_size": 1.7}, "rev-vdW-DF2 against r²SCAN+rVV10": {"on_each_member's_sign": {"agree": 1, "disagree": 0, "too_close_to_tell": 1}, "on_each_pair's_order": {"agree": 1, "disagree": 0}, "mean_difference": -0.12, "mean_absolute_difference_as_percent_of_the_mean_size": 19.8, "mean_absolute_difference_in_changes_between_members_as_percent_of_their_mean_size": 8.3}, "ωB97M-V against r²SCAN+rVV10": {"on_each_member's_sign": {"agree": 1, "disagree": 0, "too_close_to_tell": 1}, "on_each_pair's_order": {"agree": 1, "disagree": 0}, "mean_difference": 0.04, "mean_absolute_difference_as_percent_of_the_mean_size": 6.6, "mean_absolute_difference_in_changes_between_members_as_percent_of_their_mean_size": 1.7}, "RPBE against r²SCAN+rVV10": {"on_each_member's_sign": {"agree": 1, "disagree": 0, "too_close_to_tell": 1}, "on_each_pair's_order": {"agree": 1, "disagree": 0}, "mean_difference": -0.595, "mean_absolute_difference_as_percent_of_the_mean_size": 98.3, "mean_absolute_difference_in_changes_between_members_as_percent_of_their_mean_size": 35.5}}}]}